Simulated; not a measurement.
{"series": "The (0001) films of Os (hcp), with H on the upper face", "what_changes": "the thickness", "about": "These values are gathered from the members' own records, and the series may have further members that aren't given here. A pair of members is compared in the methods that have both. The methods disagree on it if two put it in opposite orders, each by more than any stated margin, and it's otherwise too close to tell if one is within that margin. Signs are counted likewise. A percentage is null where the mean size is within the margin. Agreement between methods doesn't show that they're right.", "quantities": [{"quantity": "the ballistic conductance per area along [11-20], in 1/(fΩ m²)", "methods_and_checks": ["Plane-wave DFT in VASP, for perfect, free-standing cuts through the crystal, relaxed in r²SCAN, and scaled to each other method's lattice. The cover has one atom in every 2 repeats of the bare film, or 7.7 per nm². It's perfectly ordered, so it changes the bands but scatters nothing. Its atoms lie 2.7 Å apart, in rows that are 4.7 Å apart and run at 60° to [11-20] and 30° to [1-100]. PBEsol+SOC has spin–orbit coupling. Sizes are nominal. The ballistic conductance counts the open channels at 300 K, and isn't a resistivity. It hasn't been checked against measurements."], "members": [{"member": "0.65 nm, of Os6H", "r²SCAN": 1.21, "PBEsol": 1.25, "RPBE": 1.21, "PBEsol+SOC": 1.16}, {"member": "1.08 nm, of Os10H", "r²SCAN": 1.39, "PBEsol": 1.4, "RPBE": 1.37, "PBEsol+SOC": 1.29}], "agreement": {"margin": 0.04, "all methods": {"on_each_member's_sign": {"agree": 2, "disagree": 0}, "on_each_pair's_order": {"agree": 1, "disagree": 0}}, "PBEsol against r²SCAN": {"on_each_member's_sign": {"agree": 2, "disagree": 0}, "on_each_pair's_order": {"agree": 1, "disagree": 0}, "mean_difference": 0.025, "mean_absolute_difference_as_percent_of_the_mean_size": 1.9, "mean_absolute_difference_in_changes_between_members_as_percent_of_their_mean_size": 16.7}, "RPBE against r²SCAN": {"on_each_member's_sign": {"agree": 2, "disagree": 0}, "on_each_pair's_order": {"agree": 1, "disagree": 0}, "mean_difference": -0.01, "mean_absolute_difference_as_percent_of_the_mean_size": 0.8, "mean_absolute_difference_in_changes_between_members_as_percent_of_their_mean_size": 11.1}, "PBEsol+SOC against r²SCAN": {"on_each_member's_sign": {"agree": 2, "disagree": 0}, "on_each_pair's_order": {"agree": 1, "disagree": 0}, "mean_difference": -0.075, "mean_absolute_difference_as_percent_of_the_mean_size": 5.8, "mean_absolute_difference_in_changes_between_members_as_percent_of_their_mean_size": 27.8}}}, {"quantity": "the ballistic conductance per area along [1-100], in 1/(fΩ m²)", "methods_and_checks": ["Plane-wave DFT in VASP, for perfect, free-standing cuts through the crystal, relaxed in r²SCAN, and scaled to each other method's lattice. The cover has one atom in every 2 repeats of the bare film, or 7.7 per nm². It's perfectly ordered, so it changes the bands but scatters nothing. Its atoms lie 2.7 Å apart, in rows that are 4.7 Å apart and run at 60° to [11-20] and 30° to [1-100]. PBEsol+SOC has spin–orbit coupling. Sizes are nominal. The ballistic conductance counts the open channels at 300 K, and isn't a resistivity. It hasn't been checked against measurements."], "members": [{"member": "0.65 nm, of Os6H", "r²SCAN": 1.31, "PBEsol": 1.34, "RPBE": 1.31, "PBEsol+SOC": 1.3}, {"member": "1.08 nm, of Os10H", "r²SCAN": 1.43, "PBEsol": 1.45, "RPBE": 1.42, "PBEsol+SOC": 1.36}], "agreement": {"margin": 0.03, "all methods": {"on_each_member's_sign": {"agree": 2, "disagree": 0}, "on_each_pair's_order": {"agree": 1, "disagree": 0}}, "PBEsol against r²SCAN": {"on_each_member's_sign": {"agree": 2, "disagree": 0}, "on_each_pair's_order": {"agree": 1, "disagree": 0}, "mean_difference": 0.025, "mean_absolute_difference_as_percent_of_the_mean_size": 1.8, "mean_absolute_difference_in_changes_between_members_as_percent_of_their_mean_size": 8.3}, "RPBE against r²SCAN": {"on_each_member's_sign": {"agree": 2, "disagree": 0}, "on_each_pair's_order": {"agree": 1, "disagree": 0}, "mean_difference": -0.005, "mean_absolute_difference_as_percent_of_the_mean_size": 0.4, "mean_absolute_difference_in_changes_between_members_as_percent_of_their_mean_size": 8.3}, "PBEsol+SOC against r²SCAN": {"on_each_member's_sign": {"agree": 2, "disagree": 0}, "on_each_pair's_order": {"agree": 1, "disagree": 0}, "mean_difference": -0.04, "mean_absolute_difference_as_percent_of_the_mean_size": 2.9, "mean_absolute_difference_in_changes_between_members_as_percent_of_their_mean_size": 50.0}}}, {"quantity": "the adsorption energy over half a molecule, in eV", "methods_and_checks": ["Plane-wave DFT in VASP, for perfect, free-standing cuts through the crystal, relaxed in r²SCAN, and scaled to each other method's lattice. The cover has one atom in every 2 repeats of the bare film, or 7.7 per nm². It's perfectly ordered, so it changes the bands but scatters nothing. Its atoms lie 2.7 Å apart, in rows that are 4.7 Å apart and run at 60° to [11-20] and 30° to [1-100]. PBEsol+SOC has spin–orbit coupling. Sizes are nominal. The ballistic conductance counts the open channels at 300 K, and isn't a resistivity. It hasn't been checked against measurements."], "members": [{"member": "0.65 nm, of Os6H", "r²SCAN": -0.44, "PBEsol": -0.61, "RPBE": -0.28}, {"member": "1.08 nm, of Os10H", "r²SCAN": -0.53, "PBEsol": -0.69, "RPBE": -0.36}], "agreement": {"margin": 0.03, "all methods": {"on_each_member's_sign": {"agree": 2, "disagree": 0}, "on_each_pair's_order": {"agree": 1, "disagree": 0}}, "PBEsol against r²SCAN": {"on_each_member's_sign": {"agree": 2, "disagree": 0}, "on_each_pair's_order": {"agree": 1, "disagree": 0}, "mean_difference": -0.165, "mean_absolute_difference_as_percent_of_the_mean_size": 34.0, "mean_absolute_difference_in_changes_between_members_as_percent_of_their_mean_size": 11.1}, "RPBE against r²SCAN": {"on_each_member's_sign": {"agree": 2, "disagree": 0}, "on_each_pair's_order": {"agree": 1, "disagree": 0}, "mean_difference": 0.165, "mean_absolute_difference_as_percent_of_the_mean_size": 34.0, "mean_absolute_difference_in_changes_between_members_as_percent_of_their_mean_size": 11.1}}}]}